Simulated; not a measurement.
{"film": "amorphous In–Ga–Zn oxide (In:Ga:Zn = 5:1:6)", "defect": "an added N₂ molecule", "method": "Plane-wave PAW DFT in our DFT code, at the one k-point (¼, ¼, ¼) and at the film's own fixed lattice. r²SCAN found the structures, with the middle of a smooth cutoff at 330 eV in the searches and then at 540 eV. HSE06, DD-PBE0 and HISS are single points at those structures, at 510 eV. DD-PBE0 has 1/ε∞ = 0.256 of exact exchange, by the film's calculated ε∞, and HISS is a double range-separated hybrid. An even number of electrons was relaxed without spin, and then tested for a lower magnetic state in r²SCAN, but not in the hybrids. \"HSE06, relaxed\" is no single point, but has each structure converged again in HSE06. At each charge DFT relaxed starting structures about the site. Where a first round of those gave a form of the wanted sort, with an even number of electrons, a learned potential proposed more. The lowest form of that sort was taken, which needn't be the lowest in the cell. Where hops were searched, it then settled, step by step, into any lower minimum that it reaches with its charge kept, either over less than 0.2 eV or, if that minimum is no hop away, by a way no higher than its lowest hop. The film wasn't annealed about it. Only whole, neutral N₂ was searched. The first starts lay within about 3.5 Å of the chosen O, and were followed wherever they relaxed to. No dispersion correction was added, which would lower a molecule's energy in the film. Its turning and rattling are treated as harmonic vibrations, which is crude in a wide void. A formation energy counts from the free molecule at rest. A site that has no such form, as one that traps nothing, has no value. Two sites that lead to one form count once. Each quantity is over the sites that have it in all the methods shown, if there are at least four, and a method that lacks over a fifth of its sites isn't shown. Any groups are by the metals about the defect's anion, or for a level or a filling about the O that was taken out.", "film's_making": "The film is modelled by 7 cubic, periodic and stoichiometric cells of 162 atoms, with no surface and no hydrogen of their own. A learned potential cooled each from a melt, at 10 K/ps from 1,900 to 700 K, at no pressure. 1 more of this film's cells was dropped for beginning to crystallise. r²SCAN relaxed the cells to zero pressure, though a cube keeps a shear stress of about 1 GPa, and aged them: it put a vacancy (neutral, and +2) or a proton at each O, or a hydride beside each metal atom, relaxed, undid that and relaxed again, and kept any form that was over 0.04 eV lower with no O–O or metal–metal bond. A wider search can still find lower ones. A sputtered or ALD film isn't made so, and its structure may differ.", "known_errors": {"levels": "At 30 sites of ten such defects in three compositions, r²SCAN's search was repeated with up to twice the starts and other random shakes. Of their 55 forms, 51 kept their energy within 0.05 eV. The other four differed by 0.3 to 0.5 eV (20 to 35% of r²SCAN's mean gap), two each way, so a search can miss a lower form. In cells four times as large, relaxed again in r²SCAN at the lower cutoff and with no new search, 55 formation energies moved by 0.13 eV, and 39 levels by 0.12 (root mean squares; both about 9% of that gap). Those of charged added O, of two holes and of two trapped electrons moved by up to 0.5. At the same structures, 16 r²SCAN levels differed in VASP by 0.04 eV, and 47 formation energies by 0.08 (root mean squares; 3 and 6% of that gap)."}, "lab_check": {"levels": "No energy or level of this defect in an amorphous film was compared with a measurement, so those and their trends with composition are unchecked."}, "density_g/cm³": 6.14, "sites": "7 in 7 cells, each an O that was chosen beside its cell's widest void", "of_which_had_their_hops_searched,_and_so_could_settle_lower": 7, "mean_gap_eV": {"r²SCAN": 1.08, "HSE06": 2.17, "DD-PBE0": 2.91, "HISS": 3.06, "HSE06, relaxed": 2.23}, "the formation energy at charge 0, in eV": {"sites": 7, "mean": {"r²SCAN": 1.06, "HSE06": 1.47, "DD-PBE0": 1.45, "HISS": 1.33, "HSE06, relaxed": 1.47}, "standard_deviation": {"r²SCAN": 0.3, "HSE06": 0.3, "DD-PBE0": 0.3, "HISS": 0.3, "HSE06, relaxed": 0.3}, "least": {"r²SCAN": 0.49, "HSE06": 0.91, "DD-PBE0": 0.89, "HISS": 0.84, "HSE06, relaxed": 0.91}, "most": {"r²SCAN": 1.44, "HSE06": 1.89, "DD-PBE0": 1.87, "HISS": 1.8, "HSE06, relaxed": 1.9}}}